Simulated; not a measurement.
{"material": "Pm-3m TiIr₃(100) on Fm-3m PbSe(100)", "family": "metals on semiconductors and insulators", "design": {"substrate": "PbSe", "film": "TiIr3", "fit": 1}, "method": "One abrupt interface between two stoichiometric slabs in vacuum, at 0 K, with the film strained to the substrate. Indices are on the axes of each space group's standard setting. Each crystal was relaxed beforehand in r²SCAN+rVV10 in VASP. The learned potential PET-MAD ranked its faces and endings, and with D3 chose the arrangement, and but for magnetic metals and some other magnets set the film's thinning and inner displacements and each slab's far face, which DFT holds as they are. r²SCAN+rVV10 in our DFT code (PAW, 480 eV, dipole correction) relaxed up to 6 Å on each side of the interface, and the same atoms of each slab alone, for up to three pairs of endings. The values are those of the pair with the highest work of separation less the cost of its two cuts, which is the potential's less what the bare slabs gain in DFT. Band edges are those of the unstrained bulk crystals in HSE06, plus any spin–orbit shift, lined up by the atoms' potentials in each slab's middle, and followed to the interface along any field there. The spin–orbit shifts of PbSe are HSE06's own, on that build. They're how far the whole zone's edges move, against the mean potential, when the coupling is turned on.", "check_against_measurements": {"summary": "The barriers were compared with published measurements on 249 pairs, whatever face was measured and with a pair's two barriers related by its measured gap, and were 0.45 eV off for electrons and 0.53 for holes (root mean square), with the largest misses on wide gaps. Their differences between two substrates under one metal beat predicting none, though for electrons only narrowly without the gaps of over 5 eV, but those between two metals on one substrate didn't: they were 0.44 eV off against 0.38, though 70% of those measured at 0.2 eV or more had the right sign. The works were compared with those of 62 pairs, mostly from liquid drops on ceramics or glass and then raised by 28% (the median by which the solid metals' calculated surface energies exceed their liquids' measured surface tensions), and were 0.76 J/m² too high on average, most of all on nitrides, SiC and diamond, and their differences were worse than predicting none (1.04 against 0.54 J/m²). The dipole is unchecked. Where two metals' barriers were calculated to differ by 0.65 eV or more, the measured difference was typically a third of that, so a ranking of metals is the calculation's, and may not hold in real contacts. The 25 electron barriers that were calculated at 0.6 eV or less, with 1.5 eV or more for holes, were 0.5 eV too low on average. About a fifth of the library was added after this comparison: most of its magnets, ordered alloys and semimetals, every crystal of over 24 atoms, and those with Pr, Nd or a noble gas. Eleven electron barriers with those metals, seven of them Cr's, were then 0.77 eV off, or 0.43 without Cr on BN, which was 2.2 eV too low. Three more were stopped unfinished.", "properties": {"electron barrier": {"bar": "missed, with an error in a change of substrate of 0.63 eV, against a bar of 0.40 and 1.31 for predicting no change", "least_change_taken_as_resolved": "0.65 eV"}, "hole barrier": {"bar": "missed, with an error in a change of substrate of 0.80 eV, against a bar of 0.40 and 1.71 for predicting no change", "least_change_taken_as_resolved": "0.8 eV"}}, "failed": {"a barrier's change between two metals on one substrate": "an error of 0.44 eV, against a bar of 0.40 and 0.38 for predicting no change", "work of separation": "an error in a change of 1.04 J/m², against a bar of 0.45 and 0.54 for predicting no change"}}, "known_limit": "Against measurements of liquid metals on crystals with a gap, this method's works of separation did worse than predicting no change. They are those of ideal, clean faces, and can be many times the measured ones, above all on diamond, SiC and nitrides. Our DFT code often warns that a k-mesh, which is shifted off Γ, lacks the crystal's symmetry. For 107 bulk crystals with that warning, the HSE06 gaps were within 0.1 eV of VASP's. Its effect on the slabs is untested.", "warnings": ["Nothing tests how far the two crystals would react in time, or whether this interface could be grown. Other faces, endings or oxygen contents can give very different values."], "caution": "Some of these results are doubtful; see the notes after them.", "substrate": {"formula": "PbSe", "space_group": "Fm-3m", "lattice_lengths_A": [6.145, 6.145, 6.145], "face": "(100)", "cells_in_the_ending": 1, "outer_planes_before_relaxing": "PbSe, PbSe at 3.1 Å", "on_the_relaxed_bare_face": "each element's outermost atom lies at a depth of 0.0 Å for Se and 0.0 Å for Pb", "hse06_gap_eV": 0.15, "r2scan_rvv10_gap_without_spin_orbit_coupling_eV": 0.57, "spin_orbit_coupling_included": true, "bare_ionisation_energy_eV": 4.46, "bare_electron_affinity_eV": 4.3}, "film": {"formula": "TiIr3", "space_group": "Pm-3m", "lattice_lengths_A": [3.841, 3.841, 3.841], "face": "(100)", "cells_in_the_ending": 1, "outer_planes_before_relaxing": "TiIr, Ir₂ at 1.9 Å", "on_the_relaxed_bare_face": "each element's outermost atom lies at a depth of 0.0 Å for Ir and 0.1 Å for Ti", "note": "The lattice lengths are the unstrained crystal's, and the bare levels the strained film's.", "bare_work_function_eV": 5.07}, "fit": "5 cells of TiIr₃(100) on 4 of PbSe(100), with [02-1] along [011], in 75.5 Å² and 124 atoms; the film is strained by +1.2% and +1.2% in the plane and −1.0% along its normal", "values": {"electron_barrier_eV": null, "hole_barrier_eV": null, "work_of_separation_J_per_m2": 2.73, "shortest_distance_across_A": 2.47, "interface_dipole_eV": null}, "standard_errors": {"electron_barrier_eV": null, "hole_barrier_eV": null, "interface_dipole_eV": null}, "definitions": {"electron_barrier_eV": "The substrate's conduction edge less the Fermi level.", "hole_barrier_eV": "The Fermi level less the substrate's valence edge.", "work_of_separation_J_per_m2": "The energy to part the interface into two relaxed slabs, with the film still strained.", "shortest_distance_across_A": "The shortest distance between an atom of the substrate and one of the film.", "interface_dipole_eV": "How far joining raises the film's levels against the substrate's, from where a common vacuum level puts them.", "standard_errors": "Rough allowances for tied endings, a field in a slab, charge in r²SCAN's bands or a semimetal's gap on the k-mesh. They aren't statistical, and leave out the method's own error."}, "search": ["the learned potential PET-MAD, with D3's dispersion, relaxed 32 placings of 2 pairs of endings, and has a work of separation of 2.59 J/m² for this one", "PbSe ends, before relaxing and in one cell of its face, in PbSe, PbSe at 3.1 Å", "TiIr₃ ends, before relaxing and in one cell of its face, in TiIr, Ir₂ at 1.9 Å"], "other_endings": null, "bonding": "shortest distance across 2.47 Å (Ir–Se, the film's atom first); contacts within 1.17 times their covalent radii and 0.7 Å of both atoms' shortest: Ir–Se 10.6 per nm² at 2.47–2.68 Å, Ti–Se 10.6 per nm² at 2.50–3.13 Å, Ir–Pb 7.9 per nm² at 2.82–3.25 Å, Ti–Pb 5.3 per nm² at 2.92–3.04 Å", "structure": {"cell_A": [[8.69, 0.0, 0.0], [0.0, 8.69, 0.0], [0.0, 0.0, 48.0]], "symbols": "Pb Se Pb Se Pb Se Pb Se Pb Se Pb Se Pb Se Pb Se Pb Se Pb Se Pb Se Pb Se Pb Se Pb Se Pb Se Pb Se Pb Se Pb Se Pb Se Pb Se Pb Se Pb Se Pb Se Pb Se Pb Se Pb Se Pb Se Pb Se Pb Se Pb Se Pb Se Pb Se Ir Ir Ti Ir Ir Ir Ti Ir Ir Ir Ti Ir Ir Ir Ti Ir Ir Ir Ti Ir Ir Ir Ti Ir Ir Ir Ti Ir Ir Ir Ti Ir Ir Ir Ti Ir Ir Ir Ti Ir Ir Ir Ti Ir Ir Ir Ti Ir Ir Ir Ti Ir Ir Ir Ti Ir Ir Ir Ti Ir", "substrate_atoms": 64, "positions_from_the_learned_potential_A": [[2.17, 2.17, 7.47], [8.69, 8.68, 7.45], [8.69, 8.69, 10.35], [2.17, 2.17, 10.36], [2.17, 2.17, 13.56], [0.0, 0.0, 13.56], [0.0, 0.0, 16.63], [2.17, 2.17, 16.63], [2.17, 2.17, 19.7], [0.0, 0.0, 19.7], [0.0, 0.0, 22.78], [2.17, 2.17, 22.78], [2.15, 2.14, 25.72], [0.0, 0.01, 25.72], [6.38, 8.1, 28.77], [8.25, 1.92, 29.38], [2.17, 6.52, 7.47], [8.69, 4.34, 7.45], [8.69, 4.34, 10.35], [2.17, 6.51, 10.36], [2.17, 6.52, 13.56], [0.0, 4.35, 13.56], [0.0, 4.35, 16.63], [2.17, 6.52, 16.63], [2.17, 6.52, 19.7], [0.0, 4.35, 19.7], [0.0, 4.35, 22.78], [2.17, 6.52, 22.78], [2.17, 6.51, 25.75], [0.01, 4.33, 25.82], [6.69, 4.94, 28.71], [0.47, 6.73, 29.38], [6.51, 2.17, 7.47], [4.34, 8.68, 7.45], [4.34, 8.69, 10.35], [6.51, 2.17, 10.36], [6.52, 2.17, 13.56], [4.35, 0.0, 13.56], [4.35, 0.0, 16.63], [6.52, 2.17, 16.63], [6.52, 2.17, 19.7], [4.35, 0.0, 19.7], [4.35, 0.0, 22.78], [6.52, 2.17, 22.78], [6.51, 2.16, 25.75], [4.36, 8.68, 25.82], [2.32, 0.56, 28.78], [5.04, 2.48, 29.44], [6.51, 6.52, 7.47], [4.34, 4.34, 7.45], [4.34, 4.34, 10.35], [6.51, 6.51, 10.36], [6.52, 6.52, 13.56], [4.35, 4.35, 13.56], [4.35, 4.35, 16.63], [6.52, 6.52, 16.63], [6.52, 6.52, 19.7], [4.35, 4.35, 19.7], [4.35, 4.35, 22.78], [6.52, 6.52, 22.78], [6.49, 6.53, 25.71], [4.35, 4.36, 25.73], [2.03, 3.72, 28.71], [3.68, 6.17, 29.44], [0.02, 4.33, 40.55], [6.11, 5.2, 40.55], [7.84, 6.07, 38.76], [6.97, 3.46, 38.77], [0.02, 4.33, 36.84], [6.1, 5.2, 36.84], [7.84, 6.06, 35.0], [6.98, 3.45, 34.93], [0.02, 4.33, 32.98], [6.08, 5.16, 33.03], [7.78, 6.06, 31.34], [6.94, 3.41, 31.05], [1.76, 0.85, 40.55], [7.84, 1.72, 40.55], [0.89, 2.59, 38.76], [0.02, 8.67, 38.77], [1.76, 0.85, 36.84], [7.84, 1.72, 36.84], [0.88, 2.59, 34.99], [0.02, 8.67, 34.95], [1.75, 0.84, 33.04], [7.84, 1.7, 33.01], [0.95, 2.59, 31.34], [0.02, 8.67, 31.03], [5.23, 2.59, 40.55], [2.63, 3.46, 40.55], [4.36, 4.33, 38.76], [3.49, 1.72, 38.77], [5.23, 2.59, 36.84], [2.62, 3.46, 36.84], [4.36, 4.33, 35.01], [3.49, 1.72, 34.93], [5.24, 2.59, 33.04], [2.65, 3.49, 33.03], [4.37, 4.33, 31.27], [3.43, 1.7, 31.12], [6.97, 7.8, 40.55], [4.37, 8.67, 40.55], [6.1, 0.86, 38.76], [5.23, 6.93, 38.77], [6.97, 7.81, 36.84], [4.36, 8.67, 36.84], [6.11, 0.86, 35.01], [5.24, 6.93, 34.93], [6.98, 7.81, 33.04], [4.36, 8.67, 33.04], [6.06, 0.84, 31.31], [5.29, 6.95, 31.12], [3.5, 6.07, 40.55], [0.89, 6.94, 40.55], [2.63, 7.81, 38.76], [1.76, 5.2, 38.77], [3.5, 6.07, 36.84], [0.89, 6.94, 36.84], [2.62, 7.81, 35.01], [1.74, 5.2, 34.93], [3.49, 6.07, 33.04], [0.89, 6.96, 33.01], [2.67, 7.81, 31.32], [1.78, 5.24, 31.06]], "relaxed_positions_A": [[2.17, 2.17, 7.47], [8.69, 8.68, 7.45], [8.69, 8.69, 10.35], [2.17, 2.17, 10.36], [2.17, 2.17, 13.56], [0.0, 0.0, 13.56], [0.0, 0.0, 16.63], [2.17, 2.17, 16.63], [2.17, 2.17, 19.7], [0.0, 0.0, 19.7], [0.0, 0.0, 22.78], [2.17, 2.17, 22.78], [2.18, 2.15, 25.69], [0.01, 0.0, 25.69], [6.44, 8.1, 28.8], [8.25, 1.93, 29.37], [2.17, 6.52, 7.47], [8.69, 4.34, 7.45], [8.69, 4.34, 10.35], [2.17, 6.51, 10.36], [2.17, 6.52, 13.56], [0.0, 4.35, 13.56], [0.0, 4.35, 16.63], [2.17, 6.52, 16.63], [2.17, 6.52, 19.7], [0.0, 4.35, 19.7], [0.0, 4.35, 22.78], [2.17, 6.52, 22.78], [2.17, 6.51, 25.73], [0.01, 4.34, 25.8], [6.63, 4.97, 28.75], [0.48, 6.73, 29.37], [6.51, 2.17, 7.47], [4.34, 8.68, 7.45], [4.34, 8.69, 10.35], [6.51, 2.17, 10.36], [6.52, 2.17, 13.56], [4.35, 0.0, 13.56], [4.35, 0.0, 16.63], [6.52, 2.17, 16.63], [6.52, 2.17, 19.7], [4.35, 0.0, 19.7], [4.35, 0.0, 22.78], [6.52, 2.17, 22.78], [6.52, 2.17, 25.73], [4.35, 8.69, 25.79], [2.28, 0.56, 28.8], [5.05, 2.48, 29.44], [6.51, 6.52, 7.47], [4.34, 4.34, 7.45], [4.34, 4.34, 10.35], [6.51, 6.51, 10.36], [6.52, 6.52, 13.56], [4.35, 4.35, 13.56], [4.35, 4.35, 16.63], [6.52, 6.52, 16.63], [6.52, 6.52, 19.7], [4.35, 4.35, 19.7], [4.35, 4.35, 22.78], [6.52, 6.52, 22.78], [6.52, 6.53, 25.69], [4.35, 4.35, 25.7], [2.1, 3.69, 28.75], [3.68, 6.18, 29.44], [0.02, 4.33, 40.54], [6.11, 5.2, 40.54], [7.84, 6.07, 38.75], [6.97, 3.46, 38.77], [0.02, 4.33, 36.84], [6.1, 5.2, 36.84], [7.84, 6.07, 34.99], [6.98, 3.46, 34.95], [0.02, 4.33, 32.99], [6.08, 5.17, 33.02], [7.79, 6.04, 31.35], [6.95, 3.41, 31.09], [1.76, 0.85, 40.54], [7.84, 1.72, 40.54], [0.89, 2.6, 38.75], [0.02, 8.67, 38.77], [1.76, 0.85, 36.84], [7.84, 1.72, 36.84], [0.88, 2.59, 34.99], [0.02, 8.68, 34.96], [1.75, 0.85, 33.02], [7.83, 1.7, 33.01], [0.93, 2.62, 31.35], [0.02, 8.68, 31.06], [5.23, 2.59, 40.54], [2.63, 3.46, 40.54], [4.36, 4.33, 38.75], [3.49, 1.72, 38.77], [5.23, 2.59, 36.84], [2.62, 3.46, 36.84], [4.36, 4.33, 35.0], [3.49, 1.73, 34.96], [5.23, 2.59, 33.03], [2.65, 3.49, 33.02], [4.36, 4.33, 31.29], [3.43, 1.73, 31.14], [6.97, 7.8, 40.54], [4.37, 8.68, 40.54], [6.1, 0.86, 38.75], [5.23, 6.94, 38.77], [6.97, 7.81, 36.84], [4.36, 8.68, 36.84], [6.11, 0.85, 34.99], [5.24, 6.93, 34.96], [6.98, 7.81, 33.02], [4.36, 8.68, 33.01], [6.05, 0.84, 31.31], [5.29, 6.94, 31.14], [3.5, 6.07, 40.54], [0.89, 6.94, 40.54], [2.63, 7.81, 38.75], [1.76, 5.2, 38.77], [3.5, 6.07, 36.84], [0.89, 6.94, 36.84], [2.62, 7.81, 34.99], [1.75, 5.2, 34.95], [3.5, 6.07, 33.03], [0.9, 6.96, 33.01], [2.68, 7.82, 31.31], [1.78, 5.25, 31.09]], "largest_force_eV_per_A": 0.016}, "notes_on_the_results": {"warnings": ["Spin–orbit coupling may close or invert PbSe's gap, so its edges may be out by a few tenths of an eV.", "The joined cell has rearranged, moving an atom of Se in PbSe by 2.9 Å, and another search could end elsewhere.", "The comparison with measurements had no search of the whole zone, and took every spin–orbit shift from r²SCAN, so it doesn't test how the edges of PbSe are found here."], "why_null": "Values of electron_barrier_eV, hole_barrier_eV, interface_dipole_eV and other_endings that aren't known to be sound are left out."}, "run_times": ["structure search with the learned potential PET-MAD and D3 (124 atoms): 164 s on 16 vCPUs (Intel Xeon).", "r²SCAN+rVV10 potentials and edges of a bulk crystal in our DFT code (2 atoms): 4 s on 16 vCPUs (AMD EPYC).", "HSE06 band edges of a bulk crystal in our DFT code (2 atoms): 6 s on 16 vCPUs (AMD EPYC).", "r²SCAN+rVV10 relaxation of a slab in our DFT code, 5 runs (60 to 124 atoms): 27 to 387 s each on 16 vCPUs (AMD EPYC, Intel Xeon).", "r²SCAN+rVV10 single point of a slab in our DFT code, 2 runs (124 atoms): 201 to 215 s each on 60 vCPUs (AMD EPYC).", "r²SCAN+rVV10 single point of a slab in our DFT code, 3 runs (60 to 64 atoms): 47 to 96 s each on 16 vCPUs (AMD EPYC).", "HSE06 band edges of PbSe, at listed points and over the zone, in our DFT code (2 atoms): 9 s on 16 vCPUs (Intel Xeon).", "HSE06 band edges of PbSe over the zone, without and with spin–orbit coupling, each started from r²SCAN, in our DFT code (2 atoms): 41 s on 16 vCPUs (Intel Xeon)."]}